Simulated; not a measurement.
{"property": "nucleation of a metal on a surface: a small cluster, flat against heaped", "metal": "Re", "atoms": 4, "substrate": "monolayer MoSe₂", "series": ["Re clusters on monolayer MoSe₂, by the number of atoms", "Clusters of 4 atoms on monolayer MoSe₂, by the metal", "Clusters of 4 Re atoms, by the substrate"], "slab": "It's one free-standing layer. Its cell has 48 atoms.", "method": "Plane-wave PAW DFT, with a dipole correction, a 2×2 k-mesh and 0.03 eV of Gaussian smearing, from which the energies are extrapolated to none. r²SCAN+rVV10 (cutoff 450 eV) chose the structures. PBEsol (420 eV) and rev-vdW-DF2 (420 eV) relaxed those again wherever they give a value, with no wider search. Each of these has its own lattice constant. HSE06+D3(BJ) (420 eV) gives single points on r²SCAN+rVV10's structures. In the DFT code each final energy had a search for lower electronic states with collinear spins, which doesn't try every magnetic order. There is no spin–orbit, zero-point or thermal term, and no vibrations were calculated. The free atom is in each method's lowest state, which needn't be the real atom's.", "search": "The learned potentials PET-MAD-S v1.6.0 and PET-OMat-S v1.0.0 (with D3) and a third one relaxed 450 random, grown and altered starts, and any that split or came within 4.3 Å of its periodic image was dropped. r²SCAN+rVV10 at 450 eV on a 1×1 k-mesh shifted off Γ began to relax 19 of their low structures, and went on with 6, of which 3 had the full settings. A potential also chose some of the relaxations' steps, but every structure here ends on DFT's own forces (at most 0.06 eV/Å, or 0.08 in the other relaxed methods).", "definitions": "A cluster is heaped if an atom sits on top of others, or stands over 1.2 Å above one and clearly further from the slab, so an upright one counts. Any other is called flat, and can be tilted, puckered or even three-dimensional. Either may be a saddle. One under which a bond of the slab has parted counts apart, as reacted. Reactions, alloying and defects weren't searched for. But for their difference, the energies are of the lower of flat and heaped, and a positive binding is a gain.", "known_errors": "This method missed our own marks against measurements. In r²SCAN+rVV10, dimers' binding on metals had a median error of 47% (0.09 eV; always guessing the measured median gives 34%), too strong in 6 of 14, with the right sign in 10 of 11 changes over 0.1 eV. Lone atoms' binding, nearly all on metals, had a median error of 26% (0.53 eV; always guessing the measured median gives 15%), too strong in 21 of 26, with the right sign in 48 of 62 changes over 0.1 eV. Whether the flat cluster of six is the lower gave the observed wetting in 50 of 59 pairs, and wrongly said 'wets' in 9 and 'does not wet' in 0, while guessing that metals alone are wetted gets 50. No nitride, silica or passivated face was among these. A search of twice the effort from another seed, on 25 random pairs of this sort, ended over 0.1 eV lower for 8 of 129 structures and as much higher for 1 (by at most 1.2 eV, or 11% of that one's binding against free atoms). It found 6 forms that the first hadn't, and missed 3. With a denser mesh (and a metal one layer thicker) or a wider sheet, the binding per atom of 12 clusters of four against free atoms moved by at most 0.09 eV (2%). Heaped less flat moved by at most 0.11 eV (10% of its mean size), but for one case whose new search missed the lowest heap, by 2.0 eV.", "doubts": ["Some of these results are doubtful; see the notes after them."], "energies_eV": {"heaped less flat, for the whole cluster (positive if flat is lower)": {"r²SCAN+rVV10": -0.69, "PBEsol": -1.32, "rev-vdW-DF2": -0.75, "HSE06+D3(BJ)": -0.41}, "binding per atom, against lone adatoms": {"r²SCAN+rVV10": 2.66, "PBEsol": 3.0, "rev-vdW-DF2": 2.9, "HSE06+D3(BJ)": 2.33}, "binding of the last atom, against a lone adatom": {"r²SCAN+rVV10": 3.99, "PBEsol": 4.45, "rev-vdW-DF2": 4.16}, "energy per atom over the bulk metal": {"r²SCAN+rVV10": 4.01, "PBEsol": 3.85, "rev-vdW-DF2": 3.79}, "binding per atom, against free atoms": {"r²SCAN+rVV10": 3.95, "PBEsol": 4.93, "rev-vdW-DF2": 4.29, "HSE06+D3(BJ)": 3.57}, "binding against two clusters, of 2 and 2 atoms": {"r²SCAN+rVV10": 4.63, "PBEsol": 5.43, "rev-vdW-DF2": 4.63, "HSE06+D3(BJ)": 3.95}}, "agreement_on_the_sign": {"heaped less flat, for the whole cluster (positive if flat is lower)": "all 4 methods agree", "binding per atom, against lone adatoms": "all 4 methods agree"}, "reacted_over_the_lowest_intact_in_r²SCAN+rVV10_eV": -3.21, "structures_in_r²SCAN+rVV10": {"surface_cell_ang": [[13.22, 0.0], [6.61, 11.44]], "flat": {"shape": "planar", "raised_atoms": 0, "distances_between_neighbours_ang": [2.28, 2.28, 2.29, 2.29, 3.13, 3.32], "each_atom's_nearest_in_the_slab_ang": ["Se 2.56", "Se 2.45", "Se 2.44", "Se 2.56"], "heights_over_the_clean_slab's_highest_atom_but_H_ang": [2.35, 2.37, 2.37, 2.38], "largest_move_of_a_slab_atom_but_H_ang": 0.12, "bader_charge_e": 0.73, "atoms'_Hirshfeld_moments_muB": [-0.9, 0.9, 0.8, -0.9], "moment_of_the_cell_muB": 0.0, "highest_filled_and_lowest_empty_level_on_the_mesh_from_the_vacuum_eV": [-4.34, -4.08], "binding_within_the_cluster_lifted_off_and_frozen_eV": 11.75, "binding_of_that_frozen_cluster_to_the_slab_eV": 3.37, "distance_to_its_periodic_image_ang": 10.1, "atoms_from_its_middle_ang": ["Re 0.00 -1.66 -0.02", "Re -1.56 0.00 0.01", "Re 1.56 0.00 0.00", "Re 0.00 1.66 0.01"], "nearest_slab_atoms_ang": ["Se 1.75 0.00 -2.44", "Se -1.74 0.00 -2.44", "Se 0.01 -2.81 -2.31", "Se 0.01 2.81 -2.28"]}, "heaped": {"shape": "three-dimensional", "raised_atoms": 1, "distances_between_neighbours_ang": [2.37, 2.37, 2.37, 2.76, 2.76, 2.76], "each_atom's_nearest_in_the_slab_ang": ["Se 3.50", "Se 2.36, Se 2.49, Se 2.49", "Se 2.36, Se 2.49, Se 2.49", "Se 2.36, Se 2.48, Se 2.49"], "heights_over_the_clean_slab's_highest_atom_but_H_ang": [3.16, 1.4, 1.4, 1.4], "largest_move_of_a_slab_atom_but_H_ang": 0.34, "bader_charge_e": 0.94, "atoms'_Hirshfeld_moments_muB": [0.8, -0.2, -0.2, -0.2], "moment_of_the_cell_muB": 0.0, "highest_filled_and_lowest_empty_level_on_the_mesh_from_the_vacuum_eV": [-4.37, -4.13], "binding_within_the_cluster_lifted_off_and_frozen_eV": 9.96, "binding_of_that_frozen_cluster_to_the_slab_eV": 5.85, "distance_to_its_periodic_image_ang": 10.5, "atoms_from_its_middle_ang": ["Re 0.00 0.00 1.32", "Re 1.38 -0.80 -0.44", "Re -1.38 -0.80 -0.44", "Re 0.00 1.59 -0.44"], "nearest_slab_atoms_ang": ["Se 0.00 0.00 -2.18", "Se -1.67 2.88 -1.75", "Se 1.66 -2.89 -1.75", "Se 1.67 2.88 -1.76", "Se 3.33 0.00 -1.76", "Se -1.66 -2.89 -1.76", "Se -3.33 0.00 -1.76", "Mo 0.00 2.00 -3.59", "Mo 1.73 -1.00 -3.59", "Mo -1.73 -1.00 -3.59"]}, "reacted": {"shape": "three-dimensional", "distances_between_neighbours_ang": [2.37, 2.39, 2.39, 2.4, 2.64, 2.74], "each_atom's_nearest_in_the_slab_ang": ["Se 2.48, Se 2.53, Se 2.57", "Mo 2.53, Se 2.68, Se 2.69, Mo 2.88, Mo 2.88", "Se 2.49, Se 2.53, Se 2.58", "Se 2.48"], "heights_over_the_clean_slab's_highest_atom_but_H_ang": [1.37, 0.14, 1.38, 2.77], "slab_bonds_parted": {"Mo–Se": 3}, "largest_move_of_a_slab_atom_but_H_ang": 3.78, "bader_charge_e": 1.07, "atoms'_Hirshfeld_moments_muB": [0.1, 0.1, 0.0, 1.5], "moment_of_the_cell_muB": 2.0, "highest_filled_and_lowest_empty_level_on_the_mesh_from_the_vacuum_eV": [-4.32, -4.0], "distance_to_its_periodic_image_ang": 10.5, "atoms_from_its_middle_ang": ["Re -0.06 1.55 -0.05", "Re -0.70 -0.40 -1.27", "Re 1.31 -0.83 -0.04", "Re -0.54 -0.32 1.36"], "nearest_slab_atoms_ang": ["Se 1.55 0.92 1.86", "Se 1.52 2.82 -1.48", "Se 3.20 -0.08 -1.47", "Mo -1.88 -1.08 -3.40", "Se -1.81 2.81 -1.37", "Se 1.53 -2.97 -1.37", "Se -3.35 -0.05 -1.54", "Se -1.72 -2.87 -1.54", "Mo 1.44 -1.06 -3.07", "Mo -0.21 1.79 -3.07"]}}, "states_in_HSE06+D3(BJ)": {"flat": {"moment_of_the_cell_muB": 0.0, "highest_filled_and_lowest_empty_level_on_the_mesh_from_the_vacuum_eV": [-4.31, -3.82]}, "heaped": {"moment_of_the_cell_muB": 0.0, "highest_filled_and_lowest_empty_level_on_the_mesh_from_the_vacuum_eV": [-4.45, -3.87]}, "clean slab": {"band_edges_from_the_vacuum_on_a_3x3_mesh_through_Gamma_eV": [-5.72, -3.81]}, "D3's_part_of_heaped_less_flat_which_can_jump_with_coordination_eV": 0.23}, "lone_adatom": {"binding_against_the_free_atom_eV": {"r²SCAN+rVV10": 1.29, "PBEsol": 1.94, "rev-vdW-DF2": 1.39, "HSE06+D3(BJ)": 1.24}, "in_r²SCAN+rVV10": {"each_atom's_nearest_in_the_slab_ang": ["Se 2.34, Se 2.34, Se 2.38, Mo 2.68"], "heights_over_the_clean_slab's_highest_atom_but_H_ang": [1.1], "largest_move_of_a_slab_atom_but_H_ang": 0.39, "bader_charge_e": 0.42, "atoms'_Hirshfeld_moments_muB": [2.0], "moment_of_the_cell_muB": 3.0, "highest_filled_and_lowest_empty_level_on_the_mesh_from_the_vacuum_eV": [-4.78, -4.1]}}, "free_atom's_unpaired_electrons": {"r²SCAN+rVV10": 5.0, "PBEsol": 5.0, "rev-vdW-DF2": 5.0, "HSE06+D3(BJ)": 5.0}, "bulk_metal_cohesive_energy_eV": {"r²SCAN+rVV10": 7.96, "PBEsol": 8.79, "rev-vdW-DF2": 8.08}, "clean_slab_in_r²SCAN+rVV10": {"band_edges_from_the_vacuum_on_a_3x3_mesh_through_Gamma_eV": [-5.58, -4.01]}, "other_runs": "Those of the lone adatom, the clean slab and the other references are in this pair's record of two atoms, and each smaller cluster's in its own.", "notes_on_the_results": {"doubts": ["With 1, 2, 3 and 4 Re a reacted structure lies lower in r²SCAN+rVV10, so the intact ones that the energies use are only metastable."]}, "run_times": ["relaxations with a learned potential, and not DFT, 5 runs (52 atoms): 1 to 32 s each on one shared H100.", "search for a cluster's structures on the learned potential PET-MAD-S v1.6.0 (52 atoms): 156 s on 8 vCPUs (Intel Xeon).", "search for a cluster's structures on the learned potential PET-OMat-S v1.0.0 (52 atoms): 177 s on 8 vCPUs (Intel Xeon).", "r²SCAN+rVV10 points of a first look at a cluster, in the DFT code, 11 runs (52 atoms): 16 to 26 s each on one H100.", "r²SCAN+rVV10 points of a first look at a cluster (first steps chosen on PET-OMat-S v1.0.0, corrected to them), in the DFT code, 2 runs (52 atoms): 22 to 41 s each on one H100.", "r²SCAN+rVV10 points of a first look at a cluster (first steps chosen on PET-MAD-S v1.6.0, corrected to them), in the DFT code, 6 runs (52 atoms): 24 to 55 s each on one H100.", "r²SCAN+rVV10 points that relax a cluster (first steps chosen on PET-MAD-S v1.6.0, corrected to them), in the DFT code, 2 runs (52 atoms): 32 s each on one H100.", "r²SCAN+rVV10 points that relax a cluster, in the DFT code, 4 runs (52 atoms): 13 to 20 s each on one H100.", "r²SCAN+rVV10 points that relax a cluster, with the search for lower states, in the DFT code, 3 runs (52 atoms): 27 to 113 s each on one H100.", "PBEsol points that relax a cluster, with the search for lower states, in the DFT code, 2 runs (52 atoms): 33 to 34 s each on one H100.", "rev-vdW-DF2 points that relax a cluster, with the search for lower states, in the DFT code, 2 runs (52 atoms): 24 to 33 s each on one H100.", "HSE06+D3(BJ) single point of a cluster on its slab, with the search for lower states, in the DFT code, 2 runs (52 atoms): 118 to 131 s each on one H100.", "r²SCAN+rVV10 single points of a cluster lifted off its slab, with the search for lower states, in the DFT code, 2 runs (4 atoms): 18 to 21 s each on one H100."]}